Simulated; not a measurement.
{"formula": "Y3Pt4Sn4", "space_group": "Immm", "property": "plasma frequency and Fermi velocity", "method": {"name": "r²SCAN", "program": "The DFT code and BoltzTraP2 26.3.1", "known_error": "In our tests on 28 metals, its plasma frequencies missed the measured ones by 13% in the median and were mostly too high, most of all in the magnets Fe and FeSn, at 1.7 and 2.6 times the measured."}, "notes": ["BoltzTraP2 interpolated the bands from 1056 irreducible k-points. The sums over the Fermi surface are at 300 K, without spin–orbit coupling. The plasma frequency is Drude's, unscreened. All electrons are taken to have one mean free path λ, which isn't calculated. Correlations that make electrons heavier are left out."], "caution": "The crystal's structure or ground state is in some doubt; see the notes after the results.", "structure": {"cell": {"a": 3.775, "b": 4.708, "c": 27.228}, "sites": [["Y", "2a", 0, 0, 0], ["Y", "4j", 0.5, 0, 0.353], ["Pt", "4i", 0, 0, 0.2647], ["Pt", "4j", 0.5, 0, 0.0942], ["Sn", "4i", 0, 0, 0.4482], ["Sn", "4j", 0.5, 0, 0.191]], "relaxed_in": "r²SCAN", "starting_structure": "a guess, made by putting other elements into a known structure and scaling its cell"}, "values": {"plasma_frequency_eV": 3.73, "rms_fermi_velocity_1e5_m_per_s": 5.5, "resistivity_times_mean_free_path_1e-16_ohm_m2": 20.5, "lowest_plasma_frequency_eV": 2.46, "highest_plasma_frequency_eV": 4.96, "resistivity_times_mean_free_path_along_best_axis_1e-16_ohm_m2": 12.0, "resistivity_times_mean_free_path_along_worst_axis_1e-16_ohm_m2": 50.3}, "ground_state": {"method": "r²SCAN", "program": "dft", "energy_above_hull_meV_per_atom": 175, "magnetic_order": "none"}, "notes_on_the_results": {"notes": ["The plasma frequency is 4.96 eV along a, 3.34 along b and 2.46 along c, with a root mean square of 3.73. On their own k-mesh, these sums have 0.39 states per eV and atom at the Fermi level.", "The resistivity times λ is 12.0 × 10⁻¹⁶ Ω m² along a, 23.2 along b and 50.3 along c, with a harmonic mean of 20.5.", "The remaining notes are on the crystal's structure and ground state.", "The crystal's relaxation moved far from the starting structure."]}, "run_times": {"this_property": ["r²SCAN single point with band energies, 7 runs (11 atoms, 336 k-points): from 14 s (bands at 320 k-points) to 78 s (bands at 1,056 k-points) on 16 vCPUs, summing to 3.5 min.", "BoltzTraP2, band interpolation and Boltzmann transport, 4 runs (11 atoms, 8 bands): from 3 s (67 irreducible k-points) to 8 s (1,056 irreducible k-points) on 4 vCPUs (Intel Xeon), summing to 21 s.", "Together these used 57 vCPU-minutes."]}}